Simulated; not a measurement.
{"material": "P-6m2 GaSe(0001) on C222₁ Y₃TaO₇(110)", "family": "junctions of semiconductors and insulators", "design": {"substrate": "Y3TaO7", "film": "GaSe", "fit": 1}, "method": "One abrupt interface between two stoichiometric slabs in vacuum, at 0 K, with the film strained to the substrate. Indices are on the axes of each space group's standard setting. Each crystal was relaxed beforehand in r²SCAN+rVV10 in VASP. The learned potential PET-MAD ranked its faces and endings, and with D3 chose the arrangement, and but for magnetic metals and some other magnets set the film's thinning and inner displacements and each slab's far face, which DFT holds as they are. r²SCAN+rVV10 in our DFT code (PAW, 480 eV, dipole correction) relaxed up to 6 Å on each side of the interface, and the same atoms of each slab alone, for up to three pairs of endings. The values are those of the pair with the highest work of separation less the cost of its two cuts, which is the potential's less what the bare slabs gain in DFT. Band edges are those of the unstrained bulk crystals in HSE06, plus any spin–orbit shift from r²SCAN in VASP, lined up by the atoms' potentials in each slab's middle, and followed to the interface along any field there.", "check_against_measurements": {"summary": "The valence offsets were compared with published measurements on 103 pairs, whatever face was measured, and the conduction offsets on 40, many of them derived from measured gaps. They were 0.91 and 0.93 eV off (root mean square). Half of the valence offsets were within 0.38 eV, but 19 missed by over 1 eV, and the worst by 3.9 eV. Sorted afterwards, those with a face that is said to be made neutral by a partly filled plane, or with a warning of a field, did no better than predicting no change, and those with a gap of over 6 eV were about 1.2 eV off. The work and the dipole are unchecked. About a fifth of the library was added after this comparison: most of its magnets, ordered alloys and semimetals, every crystal of over 24 atoms, and those with Pr, Nd or a noble gas.", "properties": {"valence offset": {"bar": "missed, with a mean error in a change of 0.92 eV, against a bar of 0.35 and 1.76 for predicting no change", "least_change_taken_as_resolved": "0.95 eV"}, "conduction offset": {"bar": "missed, with a mean error in a change of 0.70 eV, against a bar of 0.35 and 1.42 for predicting no change", "least_change_taken_as_resolved": "0.95 eV"}}}, "warnings": ["Nothing tests how far the two crystals would react in time, or whether this interface could be grown. Other faces, endings or oxygen contents can give very different values."], "caution": "Some of these results are doubtful; see the notes after them.", "substrate": {"formula": "Y3TaO7", "space_group": "C222_1", "lattice_lengths_A": [7.451, 10.467, 7.424], "face": "(110)", "cells_in_the_ending": 1, "outer_planes_before_relaxing": "O₃, Y₂ at 0.9 Å, Y₂ at 1.2 Å, O₃ at 1.9 Å (the cut goes through a plane of O₄, and leaves it partly filled, with O₃)", "on_the_relaxed_bare_face": "each element's outermost atom lies at a depth of 0.0 Å for O, 0.7 Å for Y and 4.0 Å for Ta", "hse06_gap_eV": 5.07, "r2scan_rvv10_gap_without_spin_orbit_coupling_eV": 4.06, "spin_orbit_coupling_included": true, "bare_ionisation_energy_eV": 7.09, "bare_electron_affinity_eV": 2.03}, "film": {"formula": "GaSe", "space_group": "P-6m2", "lattice_lengths_A": [3.76, 3.76, 16.028], "face": "(0001)", "cells_in_the_ending": 1, "outer_planes_before_relaxing": "Se, Ga at 1.2 Å", "on_the_relaxed_bare_face": "each element's outermost atom lies at a depth of 0.0 Å for Se and 1.2 Å for Ga", "note": "The lattice lengths are the unstrained crystal's, and the bare levels the strained film's.", "hse06_gap_eV": 1.78, "r2scan_rvv10_gap_without_spin_orbit_coupling_eV": 1.39, "spin_orbit_coupling_included": true, "bare_ionisation_energy_eV": 5.39, "bare_electron_affinity_eV": 3.61}, "fit": "4 cells of GaSe(0001) on 1 of Y₃TaO₇(110), with [10-10] along [1-10], in 47.7 Å² and 130 atoms; the film is strained by −1.3% and −1.4% in the plane and +1.0% along its normal", "values": {"valence_offset_eV": 1.5, "conduction_offset_eV": -1.78, "work_of_separation_J_per_m2": 0.44, "shortest_distance_across_A": 3.12, "interface_dipole_eV": -0.2, "alignment": "straddling (type I), with the lower conduction edge in GaSe and the higher valence edge in GaSe"}, "standard_errors": {"valence_offset_eV": 0.01, "conduction_offset_eV": 0.01}, "definitions": {"valence_offset_eV": "The film's valence edge less the substrate's.", "conduction_offset_eV": "The film's conduction edge less the substrate's.", "work_of_separation_J_per_m2": "The energy to part the interface into two relaxed slabs, with the film still strained.", "shortest_distance_across_A": "The shortest distance between an atom of the substrate and one of the film.", "interface_dipole_eV": "How far joining raises the film's levels against the substrate's, from where a common vacuum level puts them.", "standard_errors": "Rough allowances for tied endings, a field in a slab, charge in r²SCAN's bands or a semimetal's gap on the k-mesh. They aren't statistical, and leave out the method's own error."}, "search": ["the learned potential PET-MAD, with D3's dispersion, relaxed 64 placings of 4 pairs of endings, and has a work of separation of 0.53 J/m² for this one", "Y₃TaO₇ ends, before relaxing and in one cell of its face, in O₃, Y₂ at 0.9 Å, Y₂ at 1.2 Å, O₃ at 1.9 Å (the cut goes through a plane of O₄, and leaves it partly filled, with O₃)", "GaSe ends, before relaxing and in one cell of its face, in Se, Ga at 1.2 Å"], "other_endings": ["in the same DFT with GaSe ending in another arrangement of the same planes, which ranks 0.00 J/m² behind: valence offset +1.48 eV, conduction offset −1.80 eV, dipole −0.20 eV and work of separation 0.44 J/m², with a bare ionisation energy of 5.41 eV for GaSe and Se–Y nearest across (its joined cell's furthest atom, of O, moved 0.28 Å)", "in the same DFT with Y₃TaO₇ ending in O, O₃ at 1.5 Å, Y₂Ta₂ at 1.9 Å, O₃ at 2.3 Å (the cut goes through a plane of O₂, and leaves it partly filled, with O), which ranks 0.05 J/m² behind: valence offset +2.03 eV, conduction offset −1.26 eV, dipole −0.42 eV and work of separation 0.39 J/m², with a bare ionisation energy of 7.84 eV for Y₃TaO₇ and Se–O nearest across (its joined cell's furthest atom, of O, moved 0.96 Å)", "another pair of endings ties with the first, in this ranking or in the potential's alone, so its values could have come first"], "bonding": "shortest distance across 3.12 Å (Se–Y, the film's atom first); contacts within 1.17 times their covalent radii and 0.7 Å of both atoms' shortest: Se–Y 8.4 per nm² at 3.12–3.50 Å", "structure": {"cell_A": [[6.424, 0.0, 0.0], [0.0, 7.424, 0.0], [0.0, 0.0, 64.0]], "symbols": "O O O O Ta Y Y Ta O O O O O O O Y Y Y Y O O O O O O O Ta Y Y Ta O O O O O O O Y Y Y Y O O O O O O O Ta Y Y Ta O O O O O O O Y Y Y Y O O O Se Ga Ga Se Se Ga Ga Se Se Ga Ga Se Se Ga Ga Se Se Ga Ga Se Se Ga Ga Se Se Ga Ga Se Se Ga Ga Se Se Ga Ga Se Se Ga Ga Se Se Ga Ga Se Se Ga Ga Se Se Ga Ga Se Se Ga Ga Se Se Ga Ga Se Se Ga Ga Se", "substrate_atoms": 66, "positions_from_the_learned_potential_A": [[3.73, 2.91, 7.44], [6.21, 7.15, 8.6], [3.83, 5.58, 8.71], [6.27, 4.0, 8.62], [4.36, 3.65, 8.91], [0.97, 1.96, 9.05], [1.39, 5.59, 9.05], [4.41, 7.37, 9.24], [2.57, 0.38, 8.88], [5.03, 1.82, 9.58], [2.39, 3.6, 9.66], [4.41, 7.16, 11.08], [4.54, 3.87, 11.12], [1.07, 1.75, 11.18], [1.11, 5.65, 11.24], [5.36, 1.85, 11.9], [2.41, 3.73, 11.9], [2.11, 7.42, 12.36], [5.49, 5.47, 12.31], [3.31, 1.87, 12.93], [3.4, 5.57, 12.98], [6.32, 0.19, 13.19], [6.19, 3.4, 13.28], [1.99, 7.24, 14.68], [5.91, 5.57, 14.77], [1.94, 4.02, 14.83], [0.06, 3.71, 15.17], [3.05, 1.91, 15.17], [3.49, 5.62, 15.18], [0.05, 0.0, 15.18], [4.6, 0.31, 15.52], [0.63, 1.86, 15.58], [4.55, 3.52, 15.67], [0.35, 7.12, 17.07], [0.22, 3.9, 17.16], [3.14, 1.86, 17.37], [3.22, 5.57, 17.43], [1.03, 1.8, 18.0], [4.43, 3.71, 18.05], [4.21, 0.0, 18.37], [1.19, 5.51, 18.42], [5.42, 1.86, 18.99], [5.5, 5.57, 19.05], [2.0, 0.19, 19.26], [1.87, 3.4, 19.35], [4.09, 7.23, 20.75], [1.59, 5.56, 20.83], [4.09, 3.95, 20.79], [2.22, 3.7, 21.24], [5.16, 1.92, 21.28], [5.57, 5.58, 21.26], [2.14, 7.42, 21.22], [0.26, 0.26, 21.73], [2.72, 1.84, 21.63], [0.3, 3.49, 21.7], [2.51, 7.1, 23.08], [2.47, 3.88, 23.24], [5.13, 2.1, 23.47], [5.24, 5.41, 23.44], [3.13, 1.59, 24.12], [0.28, 3.7, 24.03], [6.31, 7.4, 24.31], [3.22, 5.64, 24.51], [1.1, 1.78, 24.83], [1.08, 5.61, 25.02], [4.27, 0.02, 25.17], [5.39, 1.87, 56.56], [1.11, 1.87, 55.38], [1.11, 1.87, 52.94], [5.39, 1.87, 51.76], [0.03, 3.72, 48.46], [5.39, 1.87, 47.28], [5.39, 1.87, 44.85], [0.03, 3.73, 43.67], [5.39, 1.87, 40.37], [1.11, 1.87, 39.19], [1.11, 1.87, 36.75], [5.39, 1.87, 35.58], [0.03, 3.72, 32.28], [5.39, 1.87, 31.1], [5.38, 1.87, 28.66], [0.01, 3.71, 27.47], [5.39, 5.58, 56.56], [1.11, 5.58, 55.38], [1.11, 5.58, 52.94], [5.39, 5.58, 51.76], [0.03, 0.01, 48.46], [5.39, 5.58, 47.28], [5.39, 5.58, 44.85], [0.03, 0.02, 43.67], [5.39, 5.58, 40.37], [1.11, 5.58, 39.19], [1.11, 5.58, 36.75], [5.39, 5.58, 35.58], [0.03, 0.01, 32.28], [5.4, 5.58, 31.11], [5.43, 5.57, 28.68], [0.04, 0.01, 27.52], [2.18, 3.72, 56.56], [4.32, 3.72, 55.38], [4.32, 3.73, 52.94], [2.18, 3.73, 51.76], [3.25, 5.58, 48.46], [2.18, 3.72, 47.28], [2.18, 3.73, 44.85], [3.25, 5.58, 43.67], [2.18, 3.72, 40.37], [4.32, 3.72, 39.19], [4.32, 3.73, 36.75], [2.18, 3.73, 35.58], [3.25, 5.58, 32.28], [2.17, 3.72, 31.1], [2.14, 3.69, 28.67], [3.26, 5.55, 27.57], [2.18, 0.01, 56.56], [4.32, 0.01, 55.38], [4.32, 0.01, 52.94], [2.18, 0.01, 51.76], [3.25, 1.87, 48.46], [2.18, 0.01, 47.28], [2.18, 0.02, 44.85], [3.25, 1.87, 43.67], [2.18, 0.01, 40.37], [4.32, 0.01, 39.19], [4.32, 0.01, 36.75], [2.18, 0.01, 35.58], [3.25, 1.87, 32.28], [2.18, 0.01, 31.09], [2.18, 0.04, 28.64], [3.25, 1.89, 27.48]], "relaxed_positions_A": [[3.73, 2.91, 7.44], [6.21, 7.15, 8.6], [3.83, 5.58, 8.71], [6.27, 4.0, 8.62], [4.36, 3.65, 8.91], [0.97, 1.96, 9.05], [1.39, 5.59, 9.05], [4.41, 7.37, 9.24], [2.57, 0.38, 8.88], [5.03, 1.82, 9.58], [2.39, 3.6, 9.66], [4.41, 7.16, 11.08], [4.54, 3.87, 11.12], [1.07, 1.75, 11.18], [1.11, 5.65, 11.24], [5.36, 1.85, 11.9], [2.41, 3.73, 11.9], [2.11, 7.42, 12.36], [5.49, 5.47, 12.31], [3.31, 1.87, 12.93], [3.4, 5.57, 12.98], [6.32, 0.19, 13.19], [6.19, 3.4, 13.28], [1.99, 7.24, 14.68], [5.91, 5.57, 14.77], [1.94, 4.02, 14.83], [0.06, 3.71, 15.17], [3.05, 1.91, 15.17], [3.49, 5.62, 15.18], [0.05, 0.0, 15.18], [4.6, 0.31, 15.52], [0.63, 1.86, 15.58], [4.55, 3.52, 15.67], [0.35, 7.12, 17.07], [0.22, 3.9, 17.16], [3.14, 1.86, 17.37], [3.22, 5.57, 17.43], [1.03, 1.8, 18.0], [4.43, 3.71, 18.05], [4.21, 0.0, 18.37], [1.19, 5.51, 18.42], [5.42, 1.86, 18.99], [5.5, 5.57, 19.05], [2.0, 0.19, 19.26], [1.87, 3.4, 19.35], [4.09, 7.23, 20.76], [1.6, 5.57, 20.84], [4.08, 3.96, 20.8], [2.22, 3.71, 21.23], [5.15, 1.92, 21.27], [5.58, 5.58, 21.25], [2.14, 7.43, 21.21], [0.26, 0.28, 21.72], [2.72, 1.84, 21.63], [0.29, 3.49, 21.7], [2.49, 7.1, 23.09], [2.46, 3.88, 23.24], [5.12, 2.09, 23.47], [5.24, 5.43, 23.43], [3.12, 1.58, 24.1], [0.28, 3.7, 24.02], [6.29, 7.4, 24.3], [3.21, 5.65, 24.48], [1.1, 1.78, 24.84], [1.08, 5.6, 25.03], [4.26, 0.02, 25.18], [5.38, 1.85, 56.59], [1.1, 1.85, 55.41], [1.1, 1.86, 52.97], [5.38, 1.86, 51.8], [0.03, 3.71, 48.5], [5.38, 1.85, 47.31], [5.38, 1.86, 44.88], [0.03, 3.71, 43.7], [5.38, 1.85, 40.4], [1.1, 1.85, 39.22], [1.1, 1.86, 36.79], [5.38, 1.86, 35.61], [0.03, 3.71, 32.31], [5.38, 1.85, 31.13], [5.38, 1.86, 28.7], [0.02, 3.7, 27.51], [5.38, 5.57, 56.59], [1.1, 5.56, 55.41], [1.1, 5.57, 52.97], [5.38, 5.57, 51.8], [0.03, -0.0, 48.5], [5.38, 5.56, 47.31], [5.38, 5.57, 44.88], [0.03, 0.0, 43.7], [5.38, 5.57, 40.4], [1.1, 5.57, 39.22], [1.1, 5.57, 36.79], [5.38, 5.57, 35.61], [0.03, -0.0, 32.31], [5.39, 5.56, 31.14], [5.42, 5.56, 28.72], [0.02, 0.0, 27.54], [2.17, 3.71, 56.59], [4.31, 3.71, 55.41], [4.32, 3.71, 52.97], [2.17, 3.71, 51.8], [3.24, 5.57, 48.5], [2.17, 3.71, 47.31], [2.17, 3.71, 44.88], [3.24, 5.57, 43.7], [2.17, 3.71, 40.4], [4.31, 3.71, 39.22], [4.31, 3.71, 36.79], [2.17, 3.71, 35.61], [3.24, 5.57, 32.31], [2.16, 3.71, 31.14], [2.15, 3.67, 28.72], [3.25, 5.53, 27.6], [2.17, -0.0, 56.59], [4.31, -0.0, 55.41], [4.32, -0.0, 52.97], [2.17, -0.0, 51.8], [3.24, 1.85, 48.5], [2.17, -0.0, 47.31], [2.17, 0.0, 44.88], [3.24, 1.86, 43.7], [2.17, -0.0, 40.4], [4.31, -0.0, 39.22], [4.31, -0.0, 36.79], [2.17, -0.0, 35.61], [3.24, 1.85, 32.31], [2.18, 0.0, 31.12], [2.16, 0.02, 28.68], [3.25, 1.87, 27.51]], "largest_force_eV_per_A": 0.068}, "notes_on_the_results": {"warnings": ["Y₃TaO₇'s bare levels, and so the dipole, are those of its partly filled plane, and may be far from a real surface's. So may the line-up, where the crystals hardly bond."]}, "run_times": ["structure search with the learned potential PET-MAD and D3 (130 atoms): 301 s on 16 vCPUs (Intel Xeon).", "r²SCAN+rVV10 potentials and edges of a bulk crystal in our DFT code, 2 runs (8 to 22 atoms): 5 to 15 s each on 16 vCPUs (AMD EPYC).", "HSE06 band edges of a bulk crystal in our DFT code (22 atoms): 13 s on 60 vCPUs (AMD EPYC).", "HSE06 band edges of a bulk crystal in our DFT code (8 atoms): 9 s on 16 vCPUs (AMD EPYC).", "r²SCAN+rVV10 relaxation of a slab in our DFT code, 7 runs (64 to 130 atoms): 42 to 619 s each on 16 vCPUs (AMD EPYC).", "r²SCAN+rVV10 single point of a slab in our DFT code, 7 runs (64 to 130 atoms): 34 to 322 s each on 16 vCPUs (AMD EPYC)."]}